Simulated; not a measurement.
{"material": "Fm-3m LaN(100) on P-4m2 AlInAs₂(001) [zincblende (100)]", "family": "junctions of semiconductors and insulators", "design": {"substrate": "AlInAs2", "film": "LaN", "fit": 1}, "method": "One abrupt interface between two stoichiometric slabs in vacuum, at 0 K, with the film strained to the substrate. Indices are on the axes of each space group's standard setting. Each crystal was relaxed beforehand in r²SCAN+rVV10 in VASP. The learned potential PET-MAD ranked its faces and endings, and with D3 chose the arrangement, and but for magnetic metals and some other magnets set the film's thinning and inner displacements and each slab's far face, which DFT holds as they are. r²SCAN+rVV10 in our DFT code (PAW, 480 eV, dipole correction) relaxed up to 6 Å on each side of the interface, and the same atoms of each slab alone, for up to three pairs of endings. The values are those of the pair with the highest work of separation less the cost of its two cuts, which is the potential's less what the bare slabs gain in DFT. A further search with PET-MAD and D3 then tried AlInAs₂(001) with endings that keep alternate atoms of a plane, as on a chessboard. Its best pair of endings was relaxed in the same way, with its next if that was within 0.5 J/m², unless the potential put them over 1.5 J/m² behind the first search's best. They're ranked against single points of the first search's leading pair on that build, whose relaxed bare film they use where they share it. In that ranking the cuts' costs are from the bare slabs' DFT energies, with the potential's allowance for one face of a slab having relaxed more than the other. Any lead of under 0.4 J/m² then counts as a tie, as does one against a further pair that rests on the cost of a slab whose two faces are unlike. Band edges are those of the unstrained bulk crystals in HSE06, plus any spin–orbit shift, lined up by the atoms' potentials in each slab's middle, and followed to the interface along any field there. The spin–orbit shifts of LaN are HSE06's own, on that build. They're how far the whole zone's edges move, against the mean potential, when the coupling is turned on. The spin–orbit shifts of AlInAs₂ are from r²SCAN in VASP. A bare slab's levels follow its field only until a band edge reaches the Fermi level, but the dipole follows it all the way, as the joined cell's levels do.", "check_against_measurements": {"summary": "The valence offsets were compared with published measurements on 103 pairs, whatever face was measured, and the conduction offsets on 40, many of them derived from measured gaps. They were 0.91 and 0.93 eV off (root mean square). Half of the valence offsets were within 0.38 eV, but 19 missed by over 1 eV, and the worst by 3.9 eV. Sorted afterwards, those with a face that is said to be made neutral by a partly filled plane, or with a warning of a field, did no better than predicting no change, and those with a gap of over 6 eV were about 1.2 eV off. The work and the dipole are unchecked. About a fifth of the library was added after this comparison: most of its magnets, ordered alloys and semimetals, every crystal of over 24 atoms, and those with Pr, Nd or a noble gas.", "properties": {"valence offset": {"bar": "missed, with a mean error in a change of 0.92 eV, against a bar of 0.35 and 1.76 for predicting no change", "least_change_taken_as_resolved": "0.95 eV"}, "conduction offset": {"bar": "missed, with a mean error in a change of 0.70 eV, against a bar of 0.35 and 1.42 for predicting no change", "least_change_taken_as_resolved": "0.95 eV"}}}, "known_limit": "Our DFT code often warns that a k-mesh, which is shifted off Γ, lacks the crystal's symmetry. For 107 bulk crystals with that warning, the HSE06 gaps were within 0.1 eV of VASP's. Its effect on the slabs is untested.", "warnings": ["Under this face, AlInAs₂'s ordered cell has planes with unlike shares of In and Al, where a random alloy's are alike. So its bare levels and the values belong to this ordering and ending, and needn't be the alloy's.", "AlInAs₂ is a small ordered cell, which stands for a crystal whose mixed atoms are usually disordered. Its gap and band edges may differ from a random one's by a few tenths of an eV.", "Nothing tests how far the two crystals would react in time, or whether this interface could be grown. Other faces, endings or oxygen contents can give very different values."], "caution": "Some of these results are doubtful; see the notes after them.", "substrate": {"formula": "AlInAs2", "space_group": "P-4m2", "lattice_lengths_A": [4.14, 4.14, 5.898], "face": "(001)", "cells_in_the_ending": 2, "outer_planes_before_relaxing": "Al, As₂ at 1.3 Å, In₂ at 2.9 Å", "on_the_relaxed_bare_face": "each element's outermost atom lies at a depth of 0.0 Å for As, 0.0 Å for Al and 1.7 Å for In", "hse06_gap_eV": 1.4, "r2scan_rvv10_gap_without_spin_orbit_coupling_eV": 1.22, "spin_orbit_coupling_included": true, "bare_ionisation_energy_eV": 5.16, "bare_electron_affinity_eV": 3.76}, "film": {"formula": "LaN", "space_group": "Fm-3m", "lattice_lengths_A": [5.29, 5.29, 5.29], "face": "(100)", "cells_in_the_ending": 1, "outer_planes_before_relaxing": "LaN, LaN at 2.6 Å", "on_the_relaxed_bare_face": "each element's outermost atom lies at a depth of 0.0 Å for La and 0.2 Å for N", "note": "The lattice lengths are the unstrained crystal's, and the bare levels the strained film's.", "hse06_gap_eV": 0.61, "r2scan_rvv10_gap_without_spin_orbit_coupling_eV": 0.13, "spin_orbit_coupling_included": true, "bare_ionisation_energy_eV": 3.28, "bare_electron_affinity_eV": 2.67}, "fit": "5 cells of LaN(100) on 4 of AlInAs₂(001), with [031] along [010], in 68.6 Å² and 154 atoms; the film is strained by −1.0% and −1.0% in the plane and +0.9% along its normal", "values": {"valence_offset_eV": -0.5, "conduction_offset_eV": -1.29, "work_of_separation_J_per_m2": 1.44, "shortest_distance_across_A": 1.85, "interface_dipole_eV": null, "alignment": "staggered (type II), with the lower conduction edge in LaN and the higher valence edge in AlInAs₂"}, "standard_errors": {"work_of_separation_J_per_m2": 0.2, "valence_offset_eV": 0.25, "conduction_offset_eV": 0.25, "interface_dipole_eV": null, "shortest_distance_across_A": 0.18}, "definitions": {"valence_offset_eV": "The film's valence edge less the substrate's.", "conduction_offset_eV": "The film's conduction edge less the substrate's.", "work_of_separation_J_per_m2": "The energy to part the interface into two relaxed slabs, with the film still strained.", "shortest_distance_across_A": "The shortest distance between an atom of the substrate and one of the film.", "interface_dipole_eV": "How far joining raises the film's levels against the substrate's, from where a common vacuum level puts them.", "standard_errors": "Rough allowances for tied endings, a field in a slab, charge in r²SCAN's bands or a semimetal's gap on the k-mesh. They aren't statistical, and leave out the method's own error."}, "search": ["the learned potential PET-MAD, with D3's dispersion, relaxed 32 placings in its first search and 30 more in its further one, and has a work of separation of 1.59 J/m² for the reported placing", "AlInAs₂(001) is made neutral by a partly filled outer plane, and ends, before relaxing and in 2 cells of its face, in Al, As₂ at 1.3 Å, In₂ at 2.9 Å", "LaN ends, before relaxing and in one cell of its face, in LaN, LaN at 2.6 Å", "AlInAs₂'s indices are on its ordered cell's axes, and its (001) is the (100) face of its parent zincblende"], "other_endings": null, "bonding": "shortest distance across 1.85 Å (N–Al, the film's atom first); contacts within 1.17 times their covalent radii and 0.7 Å of both atoms' shortest: N–Al 2.9 per nm² at 1.85–1.87 Å, La–As 8.8 per nm² at 3.08–3.44 Å", "structure": {"cell_A": [[0.0, 8.28, 0.0], [-8.28, 0.0, 0.0], [0.0, 0.0, 60.48]], "symbols": "Al As As In In As As Al Al As As In In As As Al Al As As In In As As Al Al As As In In As As Al Al As As In In As As Al Al As As In In As As Al Al As As In In As As Al Al As As In In As As Al La N La N La N La N La N La N La N La N La N La N La N La N La N La N La N La N La N La N La N La N La N La N La N La N La N La N La N La N La N La N La N La N La N La N La N La N La N La N La N La N La N La N La N La N La N", "substrate_atoms": 64, "positions_from_the_learned_potential_A": [[-6.21, 2.07, 7.79], [-6.21, 4.37, 7.78], [-2.07, 3.9, 7.78], [-0.0, 8.28, 9.46], [-0.0, 4.14, 9.46], [-8.28, 6.21, 11.08], [-0.0, 2.07, 11.08], [-6.21, 2.07, 12.42], [-6.21, 6.21, 12.42], [-6.21, 4.14, 13.76], [-2.07, 4.14, 13.76], [0.0, 0.0, 15.36], [0.0, 4.14, 15.36], [0.0, 6.21, 16.97], [0.0, 2.07, 16.97], [-6.21, 2.07, 18.31], [-6.21, 6.21, 18.31], [-6.21, 4.14, 19.66], [-2.07, 4.14, 19.66], [0.0, 0.0, 21.26], [0.0, 4.14, 21.26], [0.0, 6.21, 22.86], [0.0, 2.07, 22.86], [-6.21, 2.07, 24.21], [-6.21, 6.21, 24.21], [-6.31, 4.14, 25.61], [-2.09, 4.15, 25.65], [-8.22, 0.12, 27.18], [-0.04, 4.33, 27.37], [-8.01, 6.54, 28.99], [-0.19, 2.12, 28.9], [-5.7, 7.47, 29.61], [-2.07, 6.21, 7.79], [-2.07, 0.23, 7.78], [-6.21, 8.04, 7.78], [-4.14, 4.14, 9.46], [-4.14, 8.28, 9.46], [-4.14, 2.07, 11.08], [-4.14, 6.21, 11.08], [-2.07, 6.21, 12.42], [-2.07, 2.07, 12.42], [-2.07, 0.0, 13.76], [-6.21, 0.0, 13.76], [-4.14, 4.14, 15.36], [-4.14, 0.0, 15.36], [-4.14, 2.07, 16.97], [-4.14, 6.21, 16.97], [-2.07, 6.21, 18.31], [-2.07, 2.07, 18.31], [-2.07, 0.0, 19.66], [-6.21, 0.0, 19.66], [-4.14, 4.14, 21.26], [-4.14, 0.0, 21.26], [-4.14, 2.07, 22.86], [-4.14, 6.21, 22.86], [-2.07, 6.21, 24.21], [-2.07, 2.07, 24.21], [-1.94, 8.28, 25.48], [-6.21, 0.0, 25.49], [-4.24, 4.03, 27.2], [-4.05, 8.06, 26.91], [-4.56, 1.71, 28.65], [-3.82, 6.15, 28.72], [-2.37, 1.31, 29.65], [-4.81, 1.88, 52.7], [-2.32, 1.05, 52.6], [-2.32, 1.05, 50.15], [-4.81, 1.88, 50.24], [-4.81, 1.88, 47.55], [-2.33, 1.05, 47.55], [-2.33, 1.05, 44.88], [-4.81, 1.88, 44.88], [-4.81, 1.88, 42.21], [-2.33, 1.05, 42.21], [-2.33, 1.05, 39.54], [-4.81, 1.88, 39.54], [-4.81, 1.88, 36.87], [-2.33, 1.05, 36.87], [-2.34, 1.05, 34.26], [-4.77, 1.83, 34.25], [-4.87, 1.99, 31.69], [-2.32, 0.99, 31.45], [-1.5, 3.53, 52.7], [-7.29, 2.7, 52.6], [-7.29, 2.71, 50.15], [-1.5, 3.54, 50.24], [-1.5, 3.54, 47.55], [-7.29, 2.71, 47.55], [-7.29, 2.71, 44.88], [-1.5, 3.54, 44.88], [-1.5, 3.54, 42.21], [-7.29, 2.71, 42.21], [-7.29, 2.71, 39.54], [-1.5, 3.54, 39.54], [-1.5, 3.54, 36.87], [-7.29, 2.71, 36.87], [-7.33, 2.69, 34.31], [-1.5, 3.48, 34.23], [-1.44, 3.64, 31.69], [-7.21, 2.79, 31.94], [-3.15, 6.85, 52.7], [-0.66, 6.01, 52.6], [-0.67, 6.02, 50.15], [-3.15, 6.85, 50.24], [-3.15, 6.85, 47.55], [-0.67, 6.02, 47.55], [-0.67, 6.02, 44.88], [-3.15, 6.85, 44.88], [-3.15, 6.85, 42.21], [-0.67, 6.02, 42.21], [-0.67, 6.02, 39.54], [-3.15, 6.85, 39.54], [-3.15, 6.85, 36.87], [-0.67, 6.02, 36.87], [-0.63, 6.04, 34.31], [-3.19, 6.9, 34.23], [-3.06, 6.73, 31.63], [-0.76, 5.92, 31.95], [-8.12, 0.22, 52.7], [-5.63, 7.67, 52.6], [-5.64, 7.67, 50.15], [-8.12, 0.23, 50.24], [-8.12, 0.22, 47.55], [-5.64, 7.68, 47.55], [-5.64, 7.68, 44.88], [-8.12, 0.22, 44.88], [-8.12, 0.22, 42.21], [-5.64, 7.68, 42.21], [-5.64, 7.68, 39.54], [-8.12, 0.22, 39.54], [-8.12, 0.22, 36.87], [-5.64, 7.68, 36.87], [-5.62, 7.67, 34.25], [-8.12, 0.23, 34.16], [-8.12, 0.24, 31.6], [-5.69, 7.7, 31.46], [-6.46, 5.19, 52.7], [-3.98, 4.36, 52.6], [-3.98, 4.36, 50.15], [-6.46, 5.19, 50.24], [-6.47, 5.19, 47.55], [-3.98, 4.36, 47.55], [-3.98, 4.36, 44.88], [-6.47, 5.19, 44.88], [-6.47, 5.19, 42.21], [-3.98, 4.36, 42.21], [-3.98, 4.36, 39.54], [-6.47, 5.19, 39.54], [-6.47, 5.19, 36.87], [-3.98, 4.36, 36.87], [-3.98, 4.37, 34.29], [-6.44, 5.25, 34.22], [-6.49, 5.09, 31.65], [-3.96, 4.31, 31.89]], "relaxed_positions_A": [[-6.21, 2.07, 7.79], [-6.21, 4.37, 7.78], [-2.07, 3.9, 7.78], [-0.0, 8.28, 9.46], [-0.0, 4.14, 9.46], [-8.28, 6.21, 11.08], [-0.0, 2.07, 11.08], [-6.21, 2.07, 12.42], [-6.21, 6.21, 12.42], [-6.21, 4.14, 13.76], [-2.07, 4.14, 13.76], [0.0, 0.0, 15.36], [0.0, 4.14, 15.36], [0.0, 6.21, 16.97], [0.0, 2.07, 16.97], [-6.21, 2.07, 18.31], [-6.21, 6.21, 18.31], [-6.21, 4.14, 19.66], [-2.07, 4.14, 19.66], [0.0, 0.0, 21.26], [0.0, 4.14, 21.26], [0.0, 6.21, 22.86], [0.0, 2.07, 22.86], [-6.21, 2.07, 24.21], [-6.21, 6.21, 24.21], [-6.3, 4.14, 25.62], [-2.08, 4.15, 25.66], [-8.22, 0.13, 27.19], [-0.03, 4.33, 27.38], [-8.02, 6.55, 29.0], [-0.16, 2.12, 28.92], [-5.71, 7.46, 29.64], [-2.07, 6.21, 7.79], [-2.07, 0.23, 7.78], [-6.21, 8.04, 7.78], [-4.14, 4.14, 9.46], [-4.14, 8.28, 9.46], [-4.14, 2.07, 11.08], [-4.14, 6.21, 11.08], [-2.07, 6.21, 12.42], [-2.07, 2.07, 12.42], [-2.07, 0.0, 13.76], [-6.21, 0.0, 13.76], [-4.14, 4.14, 15.36], [-4.14, 0.0, 15.36], [-4.14, 2.07, 16.97], [-4.14, 6.21, 16.97], [-2.07, 6.21, 18.31], [-2.07, 2.07, 18.31], [-2.07, 0.0, 19.66], [-6.21, 0.0, 19.66], [-4.14, 4.14, 21.26], [-4.14, 0.0, 21.26], [-4.14, 2.07, 22.86], [-4.14, 6.21, 22.86], [-2.07, 6.21, 24.21], [-2.07, 2.07, 24.21], [-1.94, 8.28, 25.49], [-6.22, 0.0, 25.5], [-4.23, 4.04, 27.21], [-4.06, 8.07, 26.91], [-4.52, 1.72, 28.66], [-3.82, 6.17, 28.72], [-2.34, 1.28, 29.65], [-4.8, 1.86, 52.87], [-2.31, 1.03, 52.77], [-2.32, 1.04, 50.32], [-4.8, 1.87, 50.4], [-4.8, 1.87, 47.71], [-2.32, 1.04, 47.71], [-2.32, 1.04, 45.04], [-4.8, 1.87, 45.04], [-4.8, 1.87, 42.37], [-2.32, 1.04, 42.37], [-2.32, 1.04, 39.7], [-4.8, 1.87, 39.7], [-4.8, 1.87, 37.04], [-2.32, 1.04, 37.04], [-2.35, 1.05, 34.32], [-4.75, 1.79, 34.32], [-4.87, 1.98, 31.71], [-2.33, 0.95, 31.47], [-1.49, 3.52, 52.87], [-7.28, 2.69, 52.77], [-7.29, 2.69, 50.32], [-1.49, 3.52, 50.4], [-1.49, 3.52, 47.71], [-7.29, 2.69, 47.71], [-7.29, 2.69, 45.04], [-1.49, 3.52, 45.04], [-1.49, 3.52, 42.37], [-7.29, 2.69, 42.37], [-7.29, 2.69, 39.7], [-1.49, 3.52, 39.7], [-1.49, 3.52, 37.04], [-7.29, 2.69, 37.04], [-7.32, 2.68, 34.38], [-1.5, 3.45, 34.3], [-1.44, 3.65, 31.72], [-7.19, 2.79, 32.04], [-3.15, 6.83, 52.87], [-0.66, 6.0, 52.77], [-0.66, 6.0, 50.32], [-3.15, 6.84, 50.4], [-3.15, 6.83, 47.71], [-0.66, 6.01, 47.71], [-0.66, 6.01, 45.04], [-3.15, 6.83, 45.04], [-3.15, 6.83, 42.37], [-0.66, 6.01, 42.37], [-0.66, 6.01, 39.7], [-3.15, 6.83, 39.7], [-3.15, 6.83, 37.04], [-0.66, 6.01, 37.04], [-0.63, 6.04, 34.38], [-3.2, 6.9, 34.29], [-3.08, 6.71, 31.66], [-0.78, 5.88, 32.06], [-8.11, 0.21, 52.87], [-5.63, 7.66, 52.77], [-5.63, 7.66, 50.32], [-8.12, 0.21, 50.4], [-8.12, 0.21, 47.71], [-5.63, 7.66, 47.71], [-5.63, 7.66, 45.04], [-8.12, 0.21, 45.04], [-8.12, 0.21, 42.37], [-5.63, 7.66, 42.37], [-5.63, 7.66, 39.7], [-8.12, 0.21, 39.7], [-8.12, 0.21, 37.04], [-5.63, 7.66, 37.04], [-5.61, 7.66, 34.3], [-8.12, 0.22, 34.18], [-8.12, 0.24, 31.65], [-5.68, 7.71, 31.5], [-6.46, 5.18, 52.87], [-3.97, 4.34, 52.77], [-3.97, 4.35, 50.32], [-6.46, 5.18, 50.4], [-6.46, 5.18, 47.71], [-3.98, 4.35, 47.71], [-3.98, 4.35, 45.04], [-6.46, 5.18, 45.04], [-6.46, 5.18, 42.37], [-3.98, 4.35, 42.37], [-3.98, 4.35, 39.7], [-6.46, 5.18, 39.7], [-6.46, 5.18, 37.04], [-3.98, 4.35, 37.04], [-3.97, 4.36, 34.37], [-6.44, 5.25, 34.28], [-6.48, 5.06, 31.69], [-3.97, 4.31, 31.99]], "largest_force_eV_per_A": 0.021}, "notes_on_the_results": {"warnings": ["AlInAs₂'s bare levels, and so the dipole, are those of its partly filled plane, and may be far from a real surface's. So may the line-up, where the crystals hardly bond.", "In r²SCAN's narrower gaps the two crystals' bands overlap, so charge that passes between them may make the offsets too small.", "The joined cell has rearranged, moving an atom of Al in AlInAs₂ by 1.4 Å, and another search could end elsewhere.", "Alone, the slab of AlInAs₂ has rearranged, moving an atom of Al by 1.2 Å. Its bare levels are that slab's, and the work is measured against it.", "Another arrangement ties with the reported one, so its values could have come first.", "The comparison with measurements was made on an earlier build than this pair's runs, and wasn't repeated on theirs.", "The comparison with measurements had no search of the whole zone, and took every spin–orbit shift from r²SCAN, so it doesn't test how the edges of LaN are found here."], "why_null": "Values of other_endings and interface_dipole_eV that aren't known to be sound are left out."}, "run_times": ["structure search with the learned potential PET-MAD and D3 (154 atoms): 148 s on 16 vCPUs (Intel Xeon).", "r²SCAN+rVV10 potentials and edges of a bulk crystal in our DFT code, 2 runs (2 to 4 atoms): 3 to 4 s each on 16 vCPUs (AMD EPYC).", "HSE06 band edges of a bulk crystal in our DFT code, 2 runs (2 to 4 atoms): 4 to 7 s each on 16 vCPUs (AMD EPYC).", "r²SCAN+rVV10 relaxation of a slab in our DFT code, 3 runs (64 to 154 atoms): 68 to 1,551 s each on 16 vCPUs (AMD EPYC, Intel Xeon).", "r²SCAN+rVV10 single point of a slab in our DFT code, 3 runs (64 to 154 atoms): 73 to 1,114 s each on 16 vCPUs (AMD EPYC, Intel Xeon).", "structure search with the learned potential PET-MAD and D3 (154 atoms): 383 s on 16 vCPUs (AMD EPYC).", "r²SCAN+rVV10 single point of a slab in our DFT code, 3 runs (154 atoms): 244 to 741 s each on 32 vCPUs (AMD EPYC, Intel Xeon).", "r²SCAN+rVV10 single point of a slab in our DFT code, 3 runs (64 atoms): 162 to 465 s each on 8 vCPUs (AMD EPYC, Intel Xeon).", "r²SCAN+rVV10 single point of a slab in our DFT code (90 atoms): 93 s on 16 vCPUs (AMD EPYC).", "potentials and band edges of a bulk crystal in our DFT code, in r²SCAN+rVV10, 2 runs (2 to 4 atoms): 6 to 12 s each on 16 vCPUs (Intel Xeon).", "r²SCAN+rVV10 relaxation of a slab in our DFT code, 2 runs (154 atoms): 346 to 392 s each on 16 vCPUs (AMD EPYC).", "r²SCAN+rVV10 relaxation of a slab in our DFT code, 2 runs (64 atoms): 77 to 145 s each on 8 vCPUs (AMD EPYC, Intel Xeon).", "energies of bare slabs, with their faces cut and relaxed, in the learned potential PET-MAD with D3, 2 runs (64 atoms): 21 to 23 s each on 4 vCPUs (AMD EPYC).", "HSE06 band edges of AlInAs₂, at listed points and over the zone, in our DFT code (4 atoms): 10 s on 16 vCPUs (AMD EPYC).", "HSE06 band edges of LaN, at listed points and over the zone, in our DFT code (2 atoms): 12 s on 16 vCPUs (Intel Xeon).", "HSE06 band edges of LaN over the zone, without and with spin–orbit coupling, each started from r²SCAN, in our DFT code (2 atoms): 69 s on 16 vCPUs (Intel Xeon)."]}